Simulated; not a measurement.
{"property": "energy of slip along a plane", "host": "PdGe", "host_structure": "MnP-type", "slip": "slip by [0 0 1] on (0 1 0)", "series": ["The slip by [0 0 1] on (0 1 0) in MnP-type crystals", "Slip in MnP-type PdGe"], "definition": "It's the generalised stacking-fault energy: the excess over the perfect crystal, for each unit of area, as the crystal above a plane slips on that below. Its highest value is the unstable fault energy, and isn't a dislocation's Peierls barrier. On the straight path the atoms and the cell relax only along the normal. Its second half mirrors its first. On the free path they also relax sideways, at right angles to the vector. No atom relaxes along the vector, and the plane keeps its smallest cell, so a lower route may exist. This slip was chosen for its wide gap and short vector, and needn't be one that the crystal uses. Where the plane has unlike gaps between its layers of atoms, the curve is for one of them, which the structure shows.", "method": "r²SCAN, with plane waves and PAW, in a leaning periodic cell of 48 atoms with no vacuum, and one slip plane in its 21 Å. The learned potential PET-MAD mapped 187 shifts, up to 2.2 Å to either side of the straight path. Its lowest route gave the free path's starts. The plane waves faded out smoothly about a cutoff of 390 eV, with Gaussian smearing of 0.2 eV, and energies are taken to zero width. It was relaxed on 6×5×2 k-points, and its energy is on 10×9×2. The DFT code's search for lower electronic states ran on each final structure, on the coarser mesh, and included magnetic ones. PBEsol, RPBE and LDA repeated the highest points as single points on r²SCAN's structures, at 360, 360 and 360 eV. The structures were scaled by 0.994 for PBEsol, 1.018 for RPBE and 0.986 for LDA, which brings the pure host to that functional's own volume. There is no spin–orbit coupling, and no vibration or temperature. Neighbours are listed out to 3.04 Å, or to 1.22 times the nearest one's distance if that is more.", "known_errors": "The energy of slip hasn't been checked against measurements. Cells half as long again moved six curves' tops by 0.3% on average. A search on a wider grid, with about four times the points, found no lower unbroken path for any of 20 curves drawn at random.", "geometry_r2SCAN": {"vector_in_the_printed_cells_ang": [0.0, 6.281, 0.0], "its_length_ang": 6.281, "gap_between_the_atomic_planes_ang": 1.782}, "straight_path": {"highest_energy_mJ_per_m2": {"r2SCAN": 1190, "PBEsol": 1284, "RPBE": 998, "LDA": 1353}, "agreement": "The methods agree on the sign. They span 355, or 29% of their mean size.", "its_share_of_the_vector": 0.29, "steepest_slope_r2SCAN_GPa": 11.89, "curve_r2SCAN": {"share_of_the_vector": [0.062, 0.125, 0.188, 0.25, 0.29, 0.312, 0.375, 0.438, 0.5], "energy_mJ_per_m2": [250, 702, 1035, 1176, 1190, 1186, 1163, 1138, 1124], "restoring_stress_GPa": [11.02, 10.61, 6.03, 1.41, -0.11, -0.48, -0.65, -0.51, 0.0], "expansion_along_the_normal_ang": [0.06, 0.2, 0.33, 0.41, 0.44, 0.45, 0.5, 0.54, 0.55], "shortest_distance_across_the_plane_ang": ["Pd–Ge 2.45", "Pd–Ge 2.45", "Pd–Ge 2.49", "Pd–Ge 2.54", "Pd–Ge 2.57", "Pd–Ge 2.60", "Ge–Ge 2.53", "Ge–Ge 2.49", "Ge–Ge 2.48"]}, "at_the_highest_point_r2SCAN": {"on_the_coarser_mesh_mJ_per_m2": 1182, "nearest_inequivalent_atoms": [{"element": "Ge", "height_ang": -1.15, "neighbours_ang": "1 Pd at 2.500, 1 Pd at 2.515, 1 Pd at 2.574, 1 Pd at 2.621, 1 Pd at 2.646, 1 Ge at 2.650, 1 Ge at 2.924", "bader_charge_e": 0.32}, {"element": "Ge", "height_ang": 1.02, "neighbours_ang": "1 Pd at 2.497, 1 Pd at 2.618, 1 Ge at 2.650, 1 Pd at 2.663, 1 Pd at 2.683, 1 Ge at 2.994", "bader_charge_e": 0.23}, {"element": "Ge", "height_ang": 1.14, "neighbours_ang": "1 Pd at 2.500, 1 Pd at 2.515, 1 Pd at 2.574, 1 Pd at 2.621, 1 Pd at 2.646, 1 Ge at 2.650, 1 Ge at 2.924", "bader_charge_e": 0.32}, {"element": "Pd", "height_ang": 1.15, "neighbours_ang": "1 Ge at 2.497, 1 Ge at 2.502, 1 Ge at 2.574, 1 Ge at 2.589, 1 Ge at 2.646, 1 Pd at 2.962, 2 Pd at 2.981", "bader_charge_e": -0.31}, {"element": "Pd", "height_ang": 1.32, "neighbours_ang": "1 Ge at 2.390, 1 Ge at 2.482, 1 Ge at 2.500, 1 Ge at 2.663, 1 Pd at 2.711, 1 Pd at 2.883, 2 Pd at 2.981", "bader_charge_e": -0.36}, {"element": "Pd", "height_ang": 2.88, "neighbours_ang": "1 Ge at 2.493, 1 Ge at 2.515, 1 Ge at 2.543, 1 Ge at 2.625, 1 Ge at 2.646, 1 Ge at 2.683, 1 Pd at 2.962, 2 Pd at 2.977, 1 Pd at 3.004", "bader_charge_e": -0.36}], "cell_ang": [[5.767, 0.0, 0.0], [0.0, 6.281, 0.0], [0.0, 1.821, 21.82]], "atoms_ang": ["Pd 2.902 4.342 1.002", "Pd 0.019 5.080 0.998", "Ge 3.953 0.489 1.001", "Ge 1.069 2.651 1.002", "Pd 5.749 1.201 2.773", "Pd 2.865 1.939 2.784", "Ge 4.698 3.630 2.785", "Ge 1.814 5.792 2.781", "Pd 2.902 4.342 4.554", "Pd 0.019 5.080 4.555", "Ge 3.953 0.489 4.566", "Ge 1.069 2.651 4.563", "Pd 5.749 1.201 6.326", "Pd 2.865 1.939 6.327", "Ge 4.698 3.630 6.353", "Ge 1.814 5.792 6.347", "Pd 2.902 4.342 8.130", "Pd 0.019 5.080 8.103", "Ge 3.953 6.770 8.138", "Ge 1.069 2.651 8.139", "Pd 5.749 1.201 9.696", "Pd 2.865 1.939 9.863", "Ge 4.698 3.630 9.992", "Ge 1.814 5.792 9.874", "Pd 2.902 6.163 12.178", "Pd 0.019 6.901 12.344", "Ge 3.953 2.311 12.166", "Ge 1.069 4.473 12.048", "Pd 5.749 3.023 13.937", "Pd 2.865 3.761 13.910", "Ge 4.698 5.451 13.902", "Ge 1.814 1.332 13.902", "Pd 2.902 6.163 15.713", "Pd 0.019 6.901 15.714", "Ge 3.953 2.311 15.693", "Ge 1.069 4.473 15.687", "Pd 5.749 3.023 17.485", "Pd 2.865 3.761 17.487", "Ge 4.698 5.451 17.477", "Ge 1.814 7.613 17.474", "Pd 2.902 6.163 19.257", "Pd 0.019 6.901 19.267", "Ge 3.953 2.311 19.259", "Ge 1.069 4.473 19.256", "Pd 5.749 3.023 21.042", "Pd 2.865 3.761 21.038", "Ge 4.698 5.451 21.039", "Ge 1.814 7.613 21.039"]}}, "free_path": "It leapt 3.2 Å sideways between two points, past a ridge that wasn't calculated, so it gives no barrier.", "perfect_crystal_r2SCAN": {"space_group": "Pnma (62)", "unstrained_cell_to_which_the_indices_refer": {"a_ang": 5.767, "b_ang": 3.563, "c_ang": 6.281, "alpha": 90.0, "beta": 90.0, "gamma": 90.0}, "bulk_modulus_at_fixed_shape_and_sites_GPa": 146, "atoms": [{"element": "Pd", "neighbours_ang": "1 Ge at 2.493, 2 Ge at 2.542, 2 Ge at 2.628, 1 Ge at 2.646, 2 Pd at 2.977, 2 Pd at 2.991", "bader_charge_e": -0.36}, {"element": "Ge", "neighbours_ang": "1 Pd at 2.493, 2 Pd at 2.542, 2 Pd at 2.628, 1 Pd at 2.646, 2 Ge at 2.951", "bader_charge_e": 0.36}]}, "run_times": ["r²SCAN relaxation of the perfect crystal, in the DFT code (8 atoms): 119 s on 8 vCPUs (AMD EPYC).", "a search of paths of slip on the learned potential PET-MAD (32 atoms): 80 s on 16 vCPUs (AMD EPYC).", "r²SCAN single points of the perfect crystal, in the DFT code (48 atoms): 400 s on 8 vCPUs (AMD EPYC 9755).", "r²SCAN relaxations and single points along a slip, in the DFT code, 25 runs (48 atoms): 339 to 2,540 s each on 16 vCPUs (AMD EPYC, AMD EPYC 9755, Intel Xeon, Intel Xeon Platinum 8259CL).", "PBEsol search for the perfect crystal's volume, in the DFT code (8 atoms): 26 s on 8 vCPUs (AMD EPYC).", "PBEsol single points on r²SCAN's structures, in the DFT code (48 atoms): 1,357 s on 16 vCPUs (Intel Xeon).", "RPBE search for the perfect crystal's volume, in the DFT code (8 atoms): 37 s on 8 vCPUs (AMD EPYC).", "RPBE single points on r²SCAN's structures, in the DFT code (48 atoms): 1,117 s on 16 vCPUs (Intel Xeon).", "LDA search for the perfect crystal's volume, in the DFT code (8 atoms): 28 s on 8 vCPUs (AMD EPYC).", "LDA single points on r²SCAN's structures, in the DFT code (48 atoms): 472 s on 16 vCPUs (AMD EPYC)."]}